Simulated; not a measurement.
{"series": "Paramagnetic pairs with Be on a site of Ga in zinc-blende GaAs, at the charge 0", "what_changes": "its partner (a small v is a vacancy)", "about": "These values are gathered from the members' own records, and the series may have further members that aren't given here. A pair of members is compared in the methods that have both. The methods disagree on it if two put it in opposite orders, each by more than any stated margin, and it's otherwise too close to tell if one is within that margin. Signs are counted likewise. A percentage is null where the mean size is within the margin. Agreement between methods doesn't show that they're right.", "quantities": [{"quantity": "the principal hyperfine coupling of ⁷⁵As, for the shell and along the axis where it's largest in HSE06, in MHz", "methods_and_checks": ["These are calculated by DFT in VASP, in HSE06, a dielectric-dependent PBE0, r²SCAN and PBEsol, all at HSE06's static structure, with no spin–orbit coupling. Even in the hybrids, a small isotropic part can be off by tens of per cent or more for that reason, as each record's tests on radicals show. Each cell has one k-point. For the same spin density a coupling goes as 1/S. Against measured couplings, HSE06's median error in size was 7% for nuclei other than transition-metal guests' own, which passed our check, and 39% for those, which missed it: d³ and d⁵ ions were too small, and the d⁷ and d⁸ ions of Co, Ni and Cu too large."], "members": [{"member": "As_Ga, S = 1/2", "HSE06": 2828.0, "DD-PBE0": 2558.0, "r²SCAN": 2704.0, "PBEsol": 2315.0}, {"member": "Ga_As, S = 1/2", "note": "its one k-point may be rough; its spin is spread widely. In PBEsol this coupling differs between the one k-point and a mesh by 17% of the larger.", "HSE06": 84.6, "DD-PBE0": 75.4, "r²SCAN": 90.8, "PBEsol": 72.7}], "agreement": {"margin": 1.0, "all methods": {"on_each_member's_sign": {"agree": 2, "disagree": 0}, "on_each_pair's_order": {"agree": 1, "disagree": 0}}, "DD-PBE0 against HSE06": {"on_each_member's_sign": {"agree": 2, "disagree": 0}, "on_each_pair's_order": {"agree": 1, "disagree": 0}, "mean_difference": -140.0, "mean_absolute_difference_as_percent_of_the_mean_size": 9.6, "mean_absolute_difference_in_changes_between_members_as_percent_of_their_mean_size": 9.5}, "r²SCAN against HSE06": {"on_each_member's_sign": {"agree": 2, "disagree": 0}, "on_each_pair's_order": {"agree": 1, "disagree": 0}, "mean_difference": -58.9, "mean_absolute_difference_as_percent_of_the_mean_size": 4.5, "mean_absolute_difference_in_changes_between_members_as_percent_of_their_mean_size": 4.7}, "PBEsol against HSE06": {"on_each_member's_sign": {"agree": 2, "disagree": 0}, "on_each_pair's_order": {"agree": 1, "disagree": 0}, "mean_difference": -262.0, "mean_absolute_difference_as_percent_of_the_mean_size": 18.0, "mean_absolute_difference_in_changes_between_members_as_percent_of_their_mean_size": 18.3}}}, {"quantity": "the principal hyperfine coupling of ⁶⁹Ga, for the shell and along the axis where it's largest in HSE06, in MHz", "methods_and_checks": ["These are calculated by DFT in VASP, in HSE06, a dielectric-dependent PBE0, r²SCAN and PBEsol, all at HSE06's static structure, with no spin–orbit coupling. Even in the hybrids, a small isotropic part can be off by tens of per cent or more for that reason, as each record's tests on radicals show. Each cell has one k-point. For the same spin density a coupling goes as 1/S. Against measured couplings, HSE06's median error in size was 7% for nuclei other than transition-metal guests' own, which passed our check, and 39% for those, which missed it: d³ and d⁵ ions were too small, and the d⁷ and d⁸ ions of Co, Ni and Cu too large."], "members": [{"member": "As_Ga, S = 1/2", "note": "In PBEsol this coupling differs between the one k-point and a mesh by 24% of the larger.", "HSE06": 64.6, "DD-PBE0": 70.3, "r²SCAN": 70.1, "PBEsol": 77.4}, {"member": "Ga_As, S = 1/2", "note": "its one k-point may be rough; its spin is spread widely. In PBEsol this coupling differs between the one k-point and a mesh by 13% of the larger.", "HSE06": 269.0, "DD-PBE0": 238.0, "r²SCAN": 233.0, "PBEsol": 222.0}], "agreement": {"margin": 1.0, "all methods": {"on_each_member's_sign": {"agree": 2, "disagree": 0}, "on_each_pair's_order": {"agree": 1, "disagree": 0}}, "DD-PBE0 against HSE06": {"on_each_member's_sign": {"agree": 2, "disagree": 0}, "on_each_pair's_order": {"agree": 1, "disagree": 0}, "mean_difference": -12.6, "mean_absolute_difference_as_percent_of_the_mean_size": 11.0, "mean_absolute_difference_in_changes_between_members_as_percent_of_their_mean_size": 18.0}, "r²SCAN against HSE06": {"on_each_member's_sign": {"agree": 2, "disagree": 0}, "on_each_pair's_order": {"agree": 1, "disagree": 0}, "mean_difference": -15.2, "mean_absolute_difference_as_percent_of_the_mean_size": 12.4, "mean_absolute_difference_in_changes_between_members_as_percent_of_their_mean_size": 20.3}, "PBEsol against HSE06": {"on_each_member's_sign": {"agree": 2, "disagree": 0}, "on_each_pair's_order": {"agree": 1, "disagree": 0}, "mean_difference": -17.1, "mean_absolute_difference_as_percent_of_the_mean_size": 17.9, "mean_absolute_difference_in_changes_between_members_as_percent_of_their_mean_size": 29.3}}}]}